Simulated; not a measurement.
{"material": "Cmcm CrB(010) on C2/m Gd₃BiO₃(100)", "family": "metals on semiconductors and insulators", "design": {"substrate": "Gd3BiO3", "film": "CrB", "fit": 1}, "method": "One abrupt interface between two stoichiometric slabs in vacuum, at 0 K, with the film strained to the substrate. Indices are on the axes of each space group's standard setting. Each crystal was relaxed beforehand in r²SCAN+rVV10 in VASP. The learned potential PET-MAD ranked its faces and endings, and with D3 chose the arrangement, and but for magnetic metals and some other magnets set the film's thinning and inner displacements and each slab's far face, which DFT holds as they are. r²SCAN+rVV10 in our DFT code (PAW, 480 eV, dipole correction) relaxed up to 6 Å on each side of the interface, and the same atoms of each slab alone, for up to three pairs of endings. The values are those of the pair with the highest work of separation less the cost of its two cuts, which is the potential's less what the bare slabs gain in DFT. Band edges are those of the unstrained bulk crystals in HSE06, plus any spin–orbit shift from r²SCAN in VASP, lined up by the atoms' potentials in each slab's middle, and followed to the interface along any field there.", "check_against_measurements": {"summary": "The barriers were compared with published measurements on 249 pairs, whatever face was measured and with a pair's two barriers related by its measured gap, and were 0.45 eV off for electrons and 0.53 for holes (root mean square), with the largest misses on wide gaps. Their differences between two substrates under one metal beat predicting none, though for electrons only narrowly without the gaps of over 5 eV, but those between two metals on one substrate didn't: they were 0.44 eV off against 0.38, though 70% of those measured at 0.2 eV or more had the right sign. The works were compared with those of 62 pairs, mostly from liquid drops on ceramics or glass and then raised by 28% (the median by which the solid metals' calculated surface energies exceed their liquids' measured surface tensions), and were 0.76 J/m² too high on average, most of all on nitrides, SiC and diamond, and their differences were worse than predicting none (1.04 against 0.54 J/m²). The dipole is unchecked. Where two metals' barriers were calculated to differ by 0.65 eV or more, the measured difference was typically a third of that, so a ranking of metals is the calculation's, and may not hold in real contacts. The 25 electron barriers that were calculated at 0.6 eV or less, with 1.5 eV or more for holes, were 0.5 eV too low on average. About a fifth of the library was added after this comparison: most of its magnets, ordered alloys and semimetals, every crystal of over 24 atoms, and those with Pr, Nd or a noble gas. Eleven electron barriers with those metals, seven of them Cr's, were then 0.77 eV off, or 0.43 without Cr on BN, which was 2.2 eV too low. Three more were stopped unfinished.", "properties": {"electron barrier": {"bar": "missed, with an error in a change of substrate of 0.63 eV, against a bar of 0.40 and 1.31 for predicting no change", "least_change_taken_as_resolved": "0.65 eV"}, "hole barrier": {"bar": "missed, with an error in a change of substrate of 0.80 eV, against a bar of 0.40 and 1.71 for predicting no change", "least_change_taken_as_resolved": "0.8 eV"}}, "failed": {"a barrier's change between two metals on one substrate": "an error of 0.44 eV, against a bar of 0.40 and 0.38 for predicting no change", "work of separation": "an error in a change of 1.04 J/m², against a bar of 0.45 and 0.54 for predicting no change"}}, "known_limit": "Against measurements of liquid metals on crystals with a gap, this method's works of separation did worse than predicting no change. They are those of ideal, clean faces, and can be many times the measured ones, above all on diamond, SiC and nitrides. Where our DFT code holds a lanthanide's 4f shell in the core, it uses pslibrary's PAW files with an added f projector. That projector was set by agreement with VASP, so a repeat in VASP isn't wholly independent.", "warnings": ["Spin–orbit coupling may close or invert Gd₃BiO₃'s gap, which these edges don't allow for, so they may be out by a few tenths of an eV.", "The 4f electrons of Gd are held in the core, as for a trivalent atom, by pslibrary's PAW files with an added f projector that was set by agreement with VASP.", "Nothing tests how far the two crystals would react in time, or whether this interface could be grown. Other faces, endings or oxygen contents can give very different values."], "caution": "Some of these results are doubtful; see the notes after them.", "substrate": {"formula": "Gd3BiO3", "space_group": "C2/m", "lattice_lengths_A": [13.196, 3.935, 11.794], "face": "(100)", "cells_in_the_ending": 1, "outer_planes_before_relaxing": "O, Gd₂Bi at 0.7 Å, GdO at 1.1 Å, O at 1.5 Å", "on_the_relaxed_bare_face": "each element's outermost atom lies at a depth of 0.0 Å for O, 0.4 Å for Bi and 0.7 Å for Gd", "hse06_gap_eV": 0.62, "r2scan_rvv10_gap_without_spin_orbit_coupling_eV": 0.48, "spin_orbit_coupling_included": true, "bare_ionisation_energy_eV": 2.56, "bare_electron_affinity_eV": 1.94}, "film": {"formula": "CrB", "space_group": "Cmcm", "lattice_lengths_A": [2.905, 7.79, 2.899], "face": "(010)", "cells_in_the_ending": 1, "outer_planes_before_relaxing": "Cr, B at 0.6 Å, B at 1.6 Å, Cr at 2.3 Å", "on_the_relaxed_bare_face": "each element's outermost atom lies at a depth of 0.0 Å for Cr and 0.5 Å for B", "note": "The lattice lengths are the unstrained crystal's, and the bare levels the strained film's.", "bare_work_function_eV": 4.48}, "fit": "6 cells of CrB(010) on 1 of Gd₃BiO₃(100), with [101] along [010], in 46.4 Å² and 128 atoms; the film is strained by −4.0% and −4.3% in the plane and +2.3% along its normal", "values": {"electron_barrier_eV": 0.79, "hole_barrier_eV": -0.17, "work_of_separation_J_per_m2": 2.22, "shortest_distance_across_A": 2.05, "interface_dipole_eV": 1.75}, "standard_errors": {"work_of_separation_J_per_m2": 0.22, "electron_barrier_eV": 0.22, "hole_barrier_eV": 0.22, "interface_dipole_eV": 0.26, "shortest_distance_across_A": 0.01}, "definitions": {"electron_barrier_eV": "The substrate's conduction edge less the Fermi level.", "hole_barrier_eV": "The Fermi level less the substrate's valence edge.", "work_of_separation_J_per_m2": "The energy to part the interface into two relaxed slabs, with the film still strained.", "shortest_distance_across_A": "The shortest distance between an atom of the substrate and one of the film.", "interface_dipole_eV": "How far joining raises the film's levels against the substrate's, from where a common vacuum level puts them.", "standard_errors": "Rough allowances for tied endings, a field in a slab, charge in r²SCAN's bands or a semimetal's gap on the k-mesh. They aren't statistical, and leave out the method's own error."}, "search": ["the learned potential PET-MAD, with D3's dispersion, relaxed 32 placings of 2 pairs of endings, and has a work of separation of 2.43 J/m² for this one", "Gd₃BiO₃ ends, before relaxing and in one cell of its face, in O, Gd₂Bi at 0.7 Å, GdO at 1.1 Å, O at 1.5 Å", "CrB ends, before relaxing and in one cell of its face, in Cr, B at 0.6 Å, B at 1.6 Å, Cr at 2.3 Å", "the potential has no spin, and was given Y in place of Gd"], "other_endings": ["in the same DFT with CrB ending in B, Cr at 0.6 Å, Cr at 2.3 Å, B at 2.9 Å, which ranks 0.04 J/m² behind: electron barrier 0.98 eV, hole barrier −0.36 eV, dipole +2.08 eV and work of separation 1.77 J/m², with a bare work function of 5.01 eV for CrB and Cr–O nearest across (its joined cell's furthest atom, of Cr, moved 0.35 Å; less sure, for charge in r²SCAN's own bands, a negative barrier and states deep in a bare slab's gap)", "another pair of endings ties with the first, in this ranking or in the potential's alone, so its values could have come first"], "bonding": "shortest distance across 2.05 Å (Cr–O, the film's atom first); contacts within 1.17 times their covalent radii and 0.7 Å of both atoms' shortest: Cr–O 4.3 per nm² at 2.05–2.23 Å, Cr–Bi 8.6 per nm² at 2.79–3.04 Å, Cr–Gd 8.6 per nm² at 2.83–3.06 Å, B–Gd 4.3 per nm² at 3.24–3.26 Å", "structure": {"cell_A": [[3.935, 0.0, 0.0], [0.0, 11.794, 0.0], [0.0, 0.0, 48.0]], "symbols": "O Bi Gd Gd Gd O O O O Gd Gd Gd Bi O O Bi Gd Gd Gd O O O O Gd Gd Gd Bi O O Bi Gd Gd Gd O O O O Gd Gd Gd Bi O O Bi Gd Gd Gd O O O O Gd Gd Gd Bi O Cr B B Cr Cr B B Cr Cr B B Cr Cr B B Cr Cr B B Cr Cr B B Cr Cr B B Cr Cr B B Cr Cr B B Cr Cr B B Cr Cr B B Cr Cr B B Cr Cr B B Cr Cr B B Cr Cr B B Cr Cr B B Cr Cr B B Cr Cr B B Cr", "substrate_atoms": 56, "positions_from_the_learned_potential_A": [[3.93, 2.96, 7.3], [1.96, 8.06, 7.52], [3.93, 5.14, 7.93], [3.93, 10.63, 7.98], [1.97, 2.32, 8.11], [1.96, 11.75, 8.26], [1.97, 4.48, 8.63], [3.93, 5.83, 10.03], [3.93, 10.35, 10.18], [3.93, 7.99, 10.33], [1.96, 11.49, 10.67], [1.97, 5.07, 10.82], [0.0, 2.2, 10.8], [1.97, 7.56, 11.4], [1.97, 11.38, 12.87], [3.93, 4.95, 13.52], [1.97, 2.1, 13.54], [1.97, 7.51, 13.63], [0.0, 10.92, 13.91], [3.93, 8.6, 14.0], [0.0, 1.31, 14.33], [1.97, 2.69, 15.74], [1.97, 7.19, 16.07], [1.97, 4.87, 16.16], [3.93, 8.28, 16.43], [3.93, 1.89, 16.52], [1.97, 10.84, 16.54], [0.0, 4.41, 17.2], [3.93, 8.22, 18.66], [1.97, 1.79, 19.32], [0.0, 10.74, 19.33], [0.0, 4.35, 19.43], [1.97, 7.76, 19.7], [1.97, 5.45, 19.79], [1.97, 9.94, 20.12], [3.93, 11.33, 21.53], [0.0, 4.03, 21.86], [0.0, 1.71, 21.95], [1.97, 5.12, 22.23], [1.97, 10.53, 22.32], [0.0, 7.68, 22.33], [1.97, 1.25, 22.99], [1.96, 4.99, 24.46], [3.92, 10.42, 25.1], [1.93, 7.62, 25.14], [2.0, 1.23, 25.22], [3.92, 4.61, 25.45], [0.04, 2.38, 25.63], [3.9, 6.75, 25.87], [1.89, 8.22, 27.24], [2.01, 0.89, 27.38], [1.74, 10.4, 27.95], [0.06, 1.84, 28.07], [3.87, 7.47, 28.02], [2.31, 4.63, 28.44], [3.72, 9.6, 28.88], [1.55, 5.7, 40.7], [3.52, 5.7, 40.22], [0.57, 6.68, 39.13], [2.53, 6.69, 38.44], [0.57, 6.68, 36.83], [2.53, 6.68, 36.17], [3.52, 7.67, 35.15], [3.51, 5.7, 34.49], [1.52, 5.7, 32.87], [3.5, 5.71, 32.18], [0.5, 6.73, 31.08], [2.46, 6.64, 30.56], [1.55, 9.63, 40.7], [3.52, 9.63, 40.22], [0.57, 10.62, 39.13], [2.53, 10.62, 38.44], [0.57, 10.62, 36.83], [2.53, 10.62, 36.17], [3.52, 11.6, 35.15], [3.52, 9.63, 34.5], [1.58, 9.63, 32.88], [3.54, 9.63, 32.22], [0.7, 10.62, 31.22], [2.7, 10.59, 30.56], [3.52, 7.67, 40.7], [1.55, 7.67, 40.22], [2.53, 8.65, 39.13], [0.57, 8.65, 38.44], [2.53, 8.65, 36.83], [0.57, 8.65, 36.17], [1.55, 9.63, 35.15], [1.55, 7.67, 34.5], [3.5, 7.66, 32.87], [1.52, 7.66, 32.18], [2.51, 8.62, 31.17], [0.53, 8.72, 30.56], [1.55, 1.77, 40.7], [3.52, 1.77, 40.22], [0.57, 2.75, 39.13], [2.53, 2.75, 38.44], [0.57, 2.75, 36.83], [2.53, 2.75, 36.17], [3.52, 3.74, 35.15], [3.52, 1.77, 34.5], [1.55, 1.78, 32.88], [3.52, 1.78, 32.19], [0.54, 2.74, 31.11], [2.51, 2.77, 30.57], [3.52, 11.6, 40.7], [1.55, 11.6, 40.22], [2.53, 0.79, 39.13], [0.57, 0.79, 38.44], [2.53, 0.79, 36.83], [0.57, 0.79, 36.17], [1.55, 1.77, 35.15], [1.56, 11.6, 34.5], [3.56, 11.6, 32.89], [1.62, 11.61, 32.23], [2.57, 0.79, 31.1], [0.61, 0.76, 30.64], [3.52, 3.74, 40.7], [1.55, 3.74, 40.22], [2.53, 4.72, 39.13], [0.57, 4.72, 38.44], [2.53, 4.72, 36.83], [0.57, 4.72, 36.17], [1.55, 5.7, 35.15], [1.55, 3.74, 34.5], [3.5, 3.74, 32.87], [1.51, 3.72, 32.19], [2.49, 4.72, 31.24], [0.51, 4.72, 30.53]], "relaxed_positions_A": [[3.93, 2.96, 7.3], [1.96, 8.06, 7.52], [3.93, 5.14, 7.93], [3.93, 10.63, 7.98], [1.97, 2.32, 8.11], [1.96, 11.75, 8.26], [1.97, 4.48, 8.63], [3.93, 5.83, 10.03], [3.93, 10.35, 10.18], [3.93, 7.99, 10.33], [1.96, 11.49, 10.67], [1.97, 5.07, 10.82], [0.0, 2.2, 10.8], [1.97, 7.56, 11.4], [1.97, 11.38, 12.87], [3.93, 4.95, 13.52], [1.97, 2.1, 13.54], [1.97, 7.51, 13.63], [0.0, 10.92, 13.91], [3.93, 8.6, 14.0], [0.0, 1.31, 14.33], [1.97, 2.69, 15.74], [1.97, 7.19, 16.07], [1.97, 4.87, 16.16], [3.93, 8.28, 16.43], [3.93, 1.89, 16.52], [1.97, 10.84, 16.54], [0.0, 4.41, 17.2], [3.93, 8.22, 18.66], [1.97, 1.79, 19.32], [0.0, 10.74, 19.33], [0.0, 4.35, 19.43], [1.97, 7.76, 19.7], [1.97, 5.45, 19.79], [1.97, 9.94, 20.12], [3.93, 11.33, 21.53], [0.0, 4.03, 21.86], [0.0, 1.71, 21.95], [1.97, 5.12, 22.23], [1.97, 10.53, 22.32], [0.0, 7.68, 22.33], [1.97, 1.25, 22.99], [1.95, 4.95, 24.46], [3.89, 10.42, 25.15], [1.93, 7.68, 25.12], [1.95, 1.17, 25.25], [3.91, 4.59, 25.43], [-0.01, 2.34, 25.7], [3.9, 6.75, 25.89], [1.9, 8.23, 27.27], [1.96, 0.88, 27.49], [1.76, 10.41, 27.99], [-0.02, 1.84, 28.12], [3.87, 7.48, 28.06], [2.33, 4.62, 28.51], [3.75, 9.58, 28.96], [1.58, 5.72, 40.8], [3.55, 5.72, 40.31], [0.6, 6.7, 39.23], [2.57, 6.71, 38.54], [0.6, 6.7, 36.92], [2.57, 6.7, 36.27], [3.55, 7.69, 35.24], [3.54, 5.72, 34.57], [1.55, 5.73, 32.96], [3.53, 5.74, 32.27], [0.53, 6.75, 31.16], [2.5, 6.66, 30.67], [1.58, 9.65, 40.8], [3.55, 9.65, 40.31], [0.6, 10.64, 39.23], [2.57, 10.64, 38.54], [0.6, 10.64, 36.92], [2.57, 10.64, 36.27], [3.55, 11.62, 35.24], [3.55, 9.65, 34.57], [1.61, 9.65, 32.97], [3.58, 9.65, 32.27], [0.72, 10.64, 31.27], [2.72, 10.62, 30.64], [3.55, 7.69, 40.8], [1.58, 7.69, 40.31], [2.57, 8.67, 39.23], [0.6, 8.67, 38.54], [2.57, 8.67, 36.92], [0.6, 8.67, 36.27], [1.58, 9.65, 35.24], [1.58, 7.68, 34.57], [3.54, 7.68, 32.95], [1.55, 7.68, 32.26], [2.54, 8.65, 31.24], [0.57, 8.73, 30.65], [1.58, 1.79, 40.8], [3.55, 1.79, 40.31], [0.6, 2.77, 39.23], [2.57, 2.77, 38.54], [0.6, 2.77, 36.92], [2.57, 2.77, 36.27], [3.55, 3.76, 35.24], [3.55, 1.79, 34.56], [1.58, 1.79, 32.97], [3.55, 1.79, 32.25], [0.57, 2.77, 31.19], [2.53, 2.8, 30.66], [3.55, 11.62, 40.8], [1.58, 11.62, 40.31], [2.57, 0.81, 39.23], [0.6, 0.81, 38.54], [2.57, 0.81, 36.92], [0.6, 0.81, 36.27], [1.58, 1.79, 35.24], [1.59, 11.62, 34.57], [3.59, 11.62, 32.97], [1.65, 11.63, 32.28], [2.61, 0.8, 31.15], [0.64, 0.78, 30.72], [3.55, 3.76, 40.8], [1.58, 3.76, 40.31], [2.57, 4.74, 39.23], [0.6, 4.74, 38.54], [2.57, 4.74, 36.92], [0.6, 4.74, 36.27], [1.58, 5.72, 35.24], [1.58, 3.76, 34.57], [3.53, 3.75, 32.96], [1.54, 3.74, 32.27], [2.53, 4.74, 31.32], [0.54, 4.75, 30.66]], "largest_force_eV_per_A": 0.058}, "notes_on_the_results": {"warnings": ["Alone, the slab of Gd₃BiO₃ has states deep in its gap, as a face that isn't fully reconstructed does. Its bare levels, the dipole and the work may therefore be far from a real surface's, and so may the line-up where the crystals hardly bond.", "The Fermi level has reached r²SCAN's own valence band, whose carriers hold it back, so the barriers are less sure. The edges are read just behind the relaxed atoms.", "A negative barrier's size isn't reliable, since the edges were corrected after the charge had settled, and the k-mesh misses the band's extremum. It means that there is little or no barrier, and that the other is about the gap."]}, "run_times": ["structure search with the learned potential PET-MAD and D3 (128 atoms): 238 s on 16 vCPUs (AMD EPYC).", "r²SCAN+rVV10 potentials and edges of a bulk crystal in our DFT code (14 atoms): 13 s on 16 vCPUs (Intel Xeon).", "HSE06 band edges of a bulk crystal in our DFT code (14 atoms): 165 s on 16 vCPUs (Intel Xeon).", "r²SCAN+rVV10 relaxation of a slab in our DFT code, 3 runs (56 to 128 atoms): 336 to 3,450 s each on 16 vCPUs (AMD EPYC).", "r²SCAN+rVV10 single point of a slab in our DFT code, 3 runs (56 to 128 atoms): 359 to 5,455 s each on 16 vCPUs (AMD EPYC, Intel Xeon).", "r²SCAN+rVV10 relaxation of a slab in our DFT code, 2 runs (72 atoms): 61 to 65 s each on 16 vCPUs (AMD EPYC).", "r²SCAN+rVV10 single point of a slab in our DFT code, 2 runs (72 atoms): 28 to 105 s each on 16 vCPUs (AMD EPYC)."]}